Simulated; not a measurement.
{"reaction": "TaF5 + SiCl2 → Ta(SiCl2F)F4", "what": "Insertion in the gas: SiCl2 inserts into the Ta–F bond.", "about": "One reaction of two uncharged molecules in the gas. The first is a precursor for atomic layer or chemical vapour deposition, a fragment of one or the product of its earlier exchanges, and the other a co-reactant, etchant, by-product or radical that it may meet. Such reactions run where doses overlap, and are only analogues of those on a surface. The reaction was listed by rule, so the same pair may react faster in another way, and its molecules may never have been made. Each is taken as a monomer, though some, such as BH3 and many of Al's, dimerise. Formulas show which atoms are joined, and no multiple bonds.", "method": {"program": "PySCF 2.15.1, in Gaussian basis sets with density fitting. Elements beyond Kr have scalar-relativistic core potentials, and lighter ones no relativity.", "search": "The learned potential OrbMol-v2 searched each molecule's shapes, conformers and spins. It sought the path from random guesses with the bonds half made, and by drawing the free molecules together, and followed each saddle down on both sides. Isomers of one complex are taken to interconvert freely.", "structures": "The lowest few forms of each molecule and the lowest path's saddles were relaxed in ωB97X-D3(BJ), in def2-TZVP with def2-SVP on C and H. So were that path's intermediates, and the reactants' complex and the deepest one where the potential binds them by over 34 kJ/mol, in one whole spin. That functional also gave the harmonic vibrations (by finite differences), the dipoles, the Mayer bond orders and the Hirshfeld charges, whose free atoms are spherical, spin-restricted Hartree–Fock ones.", "energies": "Single points on those structures in def2-TZVPD, with no counterpoise correction. ωB97M-V is the main method, and each molecule has the spin that is lowest in it. Open shells are unrestricted, and so is a singlet saddle, pair's complex or molecule with a partly filled d shell, where ωB97X-D3(BJ) finds that lower. Those states were tested for stability only in that functional, from which the others start. The d⁰ molecules of Cr, Ru and Os were tested too, unless a doubt says otherwise, but are taken as open shells only where all four functionals prefer that by 8 kJ/mol or more, since exact exchange favours it. Other singlet molecules are restricted and untested. r²SCAN has no exact exchange, and usually puts barriers too low. Spin–orbit coupling is left out, but for the levels of free O, OH and halogen atoms, which are from separate first-order PBE0 runs in our DFT code.", "CCSD(T)": "On restricted Hartree–Fock orbitals with a frozen core, in def2-TZVPP, plus MP2's change on going to def2-QZVPP. It isn't extrapolated to a complete basis. Transition metals' outer s and p shells, and the d shells of Ga to Br and In to I, are correlated in these valence bases with no counterpoise correction, which overbinds their saddles and complexes (by up to 26 kJ/mol, or 39%, in a few tests in MP2).", "thermal_terms": "Ideal gases at 1 bar, of rigid rotors with unscaled harmonic vibrations, each in one conformer. The entropy of modes under about 100 cm⁻¹ is damped by Grimme's formula. All the methods share these terms.", "rates": "Transition-state theory from the free reactants over each saddle, with Eckart's tunnelling. That is in series with their meeting, as hard spheres 5 Å across, and with the products' parting, by detailed balance with such a meeting (or for a single product, with its falling apart at kT/h). They're forward rates, in the limit of high pressure, with any complex in a steady state. An error of 10 kJ/mol changes one eightfold at 300 °C. The shared entropies' error can be tenfold too, and isn't in the spread."}, "known_errors": ["Against measurements on small molecules, ωB97M-V missed three of our five marks. Its reaction enthalpies are off by 7 kJ/mol on average (8%) in 27 cases with no transition metal, which passed, and by 20 (24%) in 14 with one, which missed. Its 16 rates of abstraction are off threefold on average, which passed. Its 12 other rates are off twentyfold, and their changes between like cases by 106%, which missed. The worst are its only two of transition metals: Ti(NMe2)4 with NH3 is ten million times too slow, for no known reason, and Fe(CO)4 with H2, which changes spin, 20,000 times too fast. Its 20 activation energies are off by 7 kJ/mol (42%), which missed. In that order CCSD(T), which lacks that Ti case, is off by 6%, 16%, elevenfold, eightfold and 21%. Four more cases have no calculated rate. Nearly all the rates are of silanes and germanes, and none is of Mo, W, Ru, Rh or Ir, nor of an exchange between centres, a silylation, an addition to an oxo or a transfer of O.", "In 47 random cases with a rate, most of them small, a separate search from other random starts gave one over ten times higher in 1 (2%), by 300,000 times, and over ten times lower in 2.", "DFT refines only the potential's lowest saddle for a stage, unless that fails. "], "molecules": {"TaF5": {"spin": "singlet", "reacting_bonds": ["Ta–F 1.85 Å, order 1.07"], "charges_e": ["Ta +1.04"], "dipole_D": 0.01, "symmetry_number": 6}, "SiCl2": {"spin": "singlet", "dipole_D": 0.89, "symmetry_number": 2}, "Ta(SiCl2F)F4": {"spin": "singlet", "reacting_bonds": ["Ta–Si 2.61 Å, order 0.91", "Si–F 1.59 Å, order 1.18"], "charges_e": ["Ta +0.85", "Si +0.29"], "dipole_D": 1.4, "symmetry_number": 1}}, "the_parted_bond_in_the_product": "Ta–F 3.58 Å, order 0.00", "reaction_enthalpy_at_298_K_kJ_mol": {"ωB97M-V": -91.4, "PW6B95-D3(BJ)": -100.2, "PBE0-D3(BJ)": -110.6, "r²SCAN-D4": -110.1, "CCSD(T)": -98.6, "range": "19.2 kJ/mol, 19% of their mean size", "signs": "agree"}, "of_which_zero_point_kJ_mol": 6.4, "reaction_entropy_at_298_K_J_mol_K": -155.1, "ωB97M-V_reaction_free_energy_at_1_bar_kJ_mol": {"100 °C": -32.7, "200 °C": -16.0, "300 °C": 0.7, "400 °C": 17.3}, "paths": [{"whole_spin": "singlet", "tries": 64, "path": "The lowest found. A lower one may exist.", "stages": [{"no_barrier": "On the potential the free reactants can fall together into the product with no barrier. ωB97X-D3(BJ) single points at 23 places on that approach, from +0 to -138 kJ/mol over those molecules in their lowest spins, show none over 4 kJ/mol, though one between two of them wouldn't show, and that functional and basis tend to bind more than ωB97M-V does."}], "lowest_complexes_found": [{"what": "the reactants' complex", "enthalpy_over_the_free_reactants_at_298_K_kJ_mol": {"ωB97M-V": -72.8, "PW6B95-D3(BJ)": -70.6, "PBE0-D3(BJ)": -64.9, "r²SCAN-D4": -69.2, "range": "7.9 kJ/mol, 11% of their mean size", "signs": "agree"}, "entropy_at_298_K_J_mol_K": -158.6, "parting": ["Ta–F 2.12 Å, order 0.40"], "forming": ["Ta–Si 3.34 Å, order 0.02", "Si–F 1.81 Å, order 0.62"], "other_bonds_between_the_two": ["Ta–Cl 2.47 Å, order 0.66"], "charge_on_the_first_reactants_atoms_e": -0.05}]}], "rates": {"no_saddle": "The methods enter only by the reaction's free energy, so their agreement says nothing of the rate's error.", "°C": [100, 200, 300, 400], "log10_rate_constant_cm3_per_molecule_and_s": {"hard spheres": [-9.6, -9.5, -9.5, -9.5]}, "ωB97M-V_log10_chance_per_collision": [0.0, 0.0, 0.0, 0.0], "ωB97M-V_limited_at_300_°C_by": "the reactants' meeting, so this is only a ceiling, and the need to line up can make the real rate far lower"}, "doubts": ["A single product has to lose its energy in collisions, so at a reactor's low pressure the rate can be far lower, or the product may fall apart in another way."], "run_times": ["search over shapes, conformers and spins, with the learned potential OrbMol-v2, 3 runs (3 to 9 atoms): 10 to 34 s each on 4 vCPUs (AMD EPYC).", "ωB97X-D3(BJ) relaxations and vibrations, and single points in four functionals, in PySCF (6 atoms): 149 s on 8 vCPUs (AMD EPYC).", "ωB97X-D3(BJ) relaxations and vibrations, and single points in four functionals, in PySCF (3 atoms): 74 s on 4 vCPUs (AMD EPYC).", "ωB97X-D3(BJ) relaxations and vibrations, and single points in four functionals, in PySCF (9 atoms): 679 s on 16 vCPUs (AMD EPYC).", "search for a reaction's path, with the learned potential OrbMol-v2 (9 atoms): 167 s on 16 vCPUs (AMD EPYC).", "ωB97X-D3(BJ) single points along a path, in PySCF (9 atoms): 261 s on 16 vCPUs (AMD EPYC).", "ωB97X-D3(BJ) relaxation of a complex, its vibrations, and single points in four functionals, in PySCF (9 atoms): 507 s on 16 vCPUs (AMD EPYC).", "CCSD(T) in a triple-zeta basis, and MP2 in that and a quadruple-zeta one, in PySCF (6 atoms): 641 s on 8 vCPUs (AMD EPYC).", "CCSD(T) in a triple-zeta basis, and MP2 in that and a quadruple-zeta one, in PySCF (3 atoms): 32 s on 4 vCPUs (AMD EPYC).", "CCSD(T) in a triple-zeta basis, and MP2 in that and a quadruple-zeta one, in PySCF (9 atoms): 2,777 s on 16 vCPUs (AMD EPYC)."]}